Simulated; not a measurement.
{"formula": "Pt3Ga2", "space_group": "P6_3/mmc", "property": "orbital make-up of the electronic states", "method": {"name": "r²SCAN, with Löwdin's projections of the states", "program": "our DFT code", "known_error": "In our tests on 61 crystals, our DFT code and VASP agreed within 0.05 eV on a centre and 1 point on a share nine times in ten, but another choice of orbitals often changes a share by 10 to 60% of itself, and typically moves a centre by 0.1 eV, or by 0.3 for an early metal's d and 0.7 for a metal's p."}, "notes": ["Our DFT code projects the states on free atoms' orbitals, made orthogonal by Löwdin's method, and our own script averages over energy, so counts and shares are approximate.", "A shell's centre is the mean energy of the middle 80% of its filled states, over all its element's atoms, and its marks are the means around their 10% and 90% points. Its count includes its share of the bonds, so a formally empty shell has one too.", "Energies are from the Fermi level, and states are counted down to −12 eV, or −17 for Ga 4s and Ga 4p. A shell may have gaps between its marks, so its centre is a mean and needn't be a level. Weight in a distant band can pull a mark far out, and the centre too.", "Densities of states are of both spins, and are converged to about 5%, except beside narrow peaks and in dips. Those at the Fermi level are averaged over about 0.1 eV, so beside a steep edge they take in its tail.", "The rest of the states lies in shells that aren't named, such as most elements' outer s, or in no orbital, as between the atoms. Most metals' empty p shells aren't projected on, so their neighbours' counts and shares take in part of that weight.", "These states are calculated without spin–orbit coupling, which would split Pt 5d."], "structure": {"cell": {"a": 5.435, "c": 13.072}, "sites": [["Pt", "12k", 0.1663, 0.3326, 0.0967], ["Ga", "2b", 0, 0, 0.25], ["Ga", "2c", "1/3", "2/3", 0.25], ["Ga", "4f", "1/3", "2/3", 0.5754]], "relaxed_in": "r²SCAN", "starting_structure": "a guess, made by putting other elements into another crystal's structure, and relaxing or resizing it with learned potentials"}, "values": {"filled_shells": {"Pt 5d": {"electrons_per_atom": 9.0, "centre_eV": -3.47, "lower_mark_eV": -6.0, "upper_mark_eV": -1.3}, "Ga 4s": {"electrons_per_atom": 1.2, "centre_eV": -6.66, "lower_mark_eV": -9.4, "upper_mark_eV": -1.0}, "Ga 4p": {"electrons_per_atom": 2.0, "centre_eV": -4.25, "lower_mark_eV": -7.9, "upper_mark_eV": -1.1}}, "states_at_the_fermi_level_per_eV_per_atom": 0.12, "mean_states_per_eV_per_atom_in_ranges_from_the_fermi_level": {"−1.5 to 0 eV": 0.65, "−0.3 to 0 eV": 0.16, "0 to 0.3 eV": 0.16, "0 to 1.5 eV": 0.23}, "shares_at_the_fermi_level_percent": {"Pt 5d": 46, "Ga 4p": 33, "Ga 4s": 9, "the rest": 12}, "states_at_the_fermi_level_per_eV_per_atom_of_its_element": {"Pt 5d": 0.095, "Ga 4s": 0.028, "Ga 4p": 0.099}}, "ground_state": {"method": "r²SCAN", "program": "our DFT code", "energy_above_hull_meV_per_atom": 0, "magnetic_order": "none"}, "notes_on_the_results": {"notes": ["Within 1.5 eV of the Fermi level the density of states, per eV and atom and averaged over about 0.1 eV, is highest (1.48) at −1.45 eV. Within 1.5 eV of the Fermi level it is lowest (0.12) at −0.05 eV.", "The remaining notes are on the crystal's structure and ground state.", "Spin–orbit coupling takes the ground state's density of states at the Fermi level from 0.12 to 0.15 per eV per atom."]}, "run_times": {"this_property": ["Our DFT code, r²SCAN single point with density of states (20 atoms, 192 k-points, 980-point k-mesh for the density of states): 31 s on 16 vCPUs (AMD EPYC)."]}}